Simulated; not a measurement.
{"series": "Adsorption of water and the alcohols, ROH, on amorphous Si₃N₄ with 4.3 F and 4.3 NH per nm²", "what_changes": "the group R", "about": "These values are gathered from the members' own records, and the series may have further members that aren't given here. A pair of members is compared in the methods that have both. The methods disagree on it if two put it in opposite orders, each by more than any stated margin, and it's otherwise too close to tell if one is within that margin. Signs are counted likewise. A percentage is null where the mean size is within the margin. Agreement between methods doesn't show that they're right.", "quantities": [{"quantity": "adsorption energy, in eV", "methods_and_checks": ["Plane-wave PAW DFT, with one adsorbate in a periodic slab's cell. A learned potential proposed the poses, r²SCAN+rVV10 relaxed the best, and the other functionals took its lowest structure, which they relaxed again on metals and left as it was elsewhere, so another form may be lower in them. Each value is for the lowest structure found in which the adsorbate stays whole, counted from the clean slab and the free adsorbate, and is negative for binding. A member that reacted in every start, or in effect in its lowest structure, is missing. Reactions weren't searched for and no barrier was calculated, so a member with no remark on a lower product may be only metastable too. Members can also differ in their cell, as each one's coverage shows, and unlike surfaces in their slab's thickness and in how fully they're ended."], "members": [{"member": "H2O", "note": "0.9 per nm²; hydrogen-bonded; counted from a metastable form of the clean slab; the search also met a lower product of a reaction, at -1.68 eV in r²SCAN+rVV10; its class is unchecked against measurements", "r²SCAN+rVV10": -0.62, "rev-vdW-DF2": -0.56, "RPBE-D3": -0.55, "HSE06-D3": -0.6, "ωB97M-V": -0.58}, {"member": "MeOH", "note": "0.9 per nm²; O bonded to the surface's Si at 2.01 Å, hydrogen-bonded; counted from a metastable form of the clean slab; its class is unchecked against measurements", "r²SCAN+rVV10": -0.71, "rev-vdW-DF2": -0.64, "RPBE-D3": -0.56, "HSE06-D3": -0.64, "ωB97M-V": -0.65}, {"member": "EtOH", "note": "0.9 per nm²; O bonded to the surface's Si at 1.99 Å, hydrogen-bonded; counted from a metastable form of the clean slab; its class is unchecked against measurements", "r²SCAN+rVV10": -0.75, "rev-vdW-DF2": -0.67, "RPBE-D3": -0.6, "HSE06-D3": -0.7, "ωB97M-V": -0.71}], "agreement": {"margin": 0.05, "all methods": {"on_each_member's_sign": {"agree": 3, "disagree": 0}, "on_each_pair's_order": {"agree": 0, "disagree": 0, "too_close_to_tell": 3}}, "rev-vdW-DF2 against r²SCAN+rVV10": {"on_each_member's_sign": {"agree": 3, "disagree": 0}, "on_each_pair's_order": {"agree": 2, "disagree": 0, "too_close_to_tell": 1}, "mean_difference": 0.07, "mean_absolute_difference_as_percent_of_the_mean_size": 10.1, "mean_absolute_difference_in_changes_between_members_as_percent_of_their_mean_size": 15.4}, "RPBE-D3 against r²SCAN+rVV10": {"on_each_member's_sign": {"agree": 3, "disagree": 0}, "on_each_pair's_order": {"agree": 0, "disagree": 0, "too_close_to_tell": 3}, "mean_difference": 0.123, "mean_absolute_difference_as_percent_of_the_mean_size": 17.8, "mean_absolute_difference_in_changes_between_members_as_percent_of_their_mean_size": 61.5}, "HSE06-D3 against r²SCAN+rVV10": {"on_each_member's_sign": {"agree": 3, "disagree": 0}, "on_each_pair's_order": {"agree": 1, "disagree": 0, "too_close_to_tell": 2}, "mean_difference": 0.0467, "mean_absolute_difference_as_percent_of_the_mean_size": 6.7, "mean_absolute_difference_in_changes_between_members_as_percent_of_their_mean_size": 38.5}, "ωB97M-V against r²SCAN+rVV10": {"on_each_member's_sign": {"agree": 3, "disagree": 0}, "on_each_pair's_order": {"agree": 2, "disagree": 0, "too_close_to_tell": 1}, "mean_difference": 0.0467, "mean_absolute_difference_as_percent_of_the_mean_size": 6.7, "mean_absolute_difference_in_changes_between_members_as_percent_of_their_mean_size": 15.4}}}]}